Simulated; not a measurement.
{"formula": "SnP15", "space_group": "P-1", "property": "electric field gradients and quadrupole couplings", "method": {"name": "r²SCAN+rVV10", "program": "dft", "known_error": "In our tests on 74 crystals, 83 quadrupole couplings of various elements lay typically 10% from the measured ones, and within 25% four times in five, though small ones can be far off."}, "notes": ["The gradients are for atoms at rest. Vzz is the tensor's principal value of largest size. A site's number counts its element's sites in the structure's order.", "Spin–orbit coupling is left out, which can move the gradients at and beside Sn. In our tests it moved some heavy elements' by next to nothing, and Bi's in Bi₂Se₃ by over half."], "caution": "Some of these results are doubtful; see the notes after them.", "values": {"sites": {"Sn": {"Vzz_1e21_V_per_m2": -10.0, "asymmetry": 0.46}, "P1": {"Vzz_1e21_V_per_m2": -9.21, "asymmetry": 0.19, "Vzz_axis": "at 67° to its shortest bond (to P)"}, "P2": {"Vzz_1e21_V_per_m2": -8.87, "asymmetry": 0.4, "Vzz_axis": "at 65° to its shortest bond (to P)"}, "P3": {"Vzz_1e21_V_per_m2": -6.83, "asymmetry": 0.13, "Vzz_axis": "at 63° to its shortest bond (to P)"}, "P4": {"Vzz_1e21_V_per_m2": -8.05, "asymmetry": 0.2, "Vzz_axis": "at 57° to its shortest bond (to P)"}, "P5": {"Vzz_1e21_V_per_m2": -9.31, "asymmetry": 0.35, "Vzz_axis": "at 68° to its shortest bond (to P)"}, "P6": {"Vzz_1e21_V_per_m2": -9.04, "asymmetry": 0.37, "Vzz_axis": "at 60° to its shortest bond (to P)"}, "P7": {"Vzz_1e21_V_per_m2": -9.0, "asymmetry": 0.37, "Vzz_axis": "at 64° to its shortest bond (to P)"}, "P8": {"Vzz_1e21_V_per_m2": -8.84, "asymmetry": 0.26, "Vzz_axis": "at 66° to its shortest bond (to P)"}, "P9": {"Vzz_1e21_V_per_m2": -6.96, "asymmetry": 0.25, "Vzz_axis": "at 59° to its shortest bond (to P)"}, "P10": {"Vzz_1e21_V_per_m2": -9.06, "asymmetry": 0.08, "Vzz_axis": "at 56° to its shortest bond (to P)"}, "P11": {"Vzz_1e21_V_per_m2": -7.43, "asymmetry": 0.83, "Vzz_axis": "at 88° to its shortest bond (to P)"}, "P12": {"Vzz_1e21_V_per_m2": -9.47, "asymmetry": 0.33, "Vzz_axis": "at 65° to its shortest bond (to P)"}, "P13": {"Vzz_1e21_V_per_m2": -8.89, "asymmetry": 0.22, "Vzz_axis": "at 55° to its shortest bond (to P)"}, "P14": {"Vzz_1e21_V_per_m2": -8.36, "asymmetry": 0.31, "Vzz_axis": "at 59° to its shortest bond (to P)"}, "P15": {"Vzz_1e21_V_per_m2": -9.13, "asymmetry": 0.3, "Vzz_axis": "at 67° to its shortest bond (to P)"}}}, "structure": {"cell": {"a": 6.788, "b": 10.26, "c": 11.355, "alpha": 96.81, "beta": 102.69, "gamma": 114.33}, "sites": [["Sn", "2i", 0.2819, 0.2972, 0.0006], ["P", "2i", 0.0655, 0.4725, 0.7603], ["P", "2i", 0.1536, 0.2921, 0.3634], ["P", "2i", 0.1201, 0.6324, 0.1097], ["P", "2i", 0.0158, 0.7992, 0.8384], ["P", "2i", 0.206, 0.5207, 0.3915], ["P", "2i", 0.1447, 0.8003, 0.5688], ["P", "2i", 0.1518, 0.0135, 0.6399], ["P", "2i", 0.2544, 0.8443, 0.2508], ["P", "2i", 0.2713, 0.7047, 0.8626], ["P", "2i", 0.258, 0.0272, 0.841], ["P", "2i", 0.4119, 0.5775, 0.1361], ["P", "2i", 0.4264, -0.0003, 0.1475], ["P", "2i", 0.5219, 0.6241, 0.3379], ["P", "2i", 0.4254, 0.7886, 0.716], ["P", "2i", 0.5372, 0.8436, 0.3988]], "relaxed_in": "r²SCAN+rVV10", "starting_structure": "a guess, made by putting other elements into another crystal's structure, and relaxing or resizing it with learned potentials"}, "ground_state": {"method": "r²SCAN+rVV10", "program": "dft", "energy_above_hull_meV_per_atom": 58, "magnetic_order": "none"}, "notes_on_the_results": {"notes": ["By Löwdin's projections, P1's p orbital along the axis of Vzz holds 1.40 electrons, and the two across it 0.96 each on average; P12's p orbital along the axis of Vzz holds 1.40 electrons, and the two across it 0.96 each on average; P5's p orbital along the axis of Vzz holds 1.41 electrons, and the two across it 0.96 each on average. These counts move charge from anions to cations, so they compare only between sites with like neighbours, and to about 0.03 electron. In our tests such counts followed large changes of a gradient, but not always those of about 10%.", "At Sn, a coarser mesh of k-points may change the gradient by up to a quarter, or by 0.04 × 10²¹ V/m² where it is small.", "Where the asymmetry is near 1, Vzz's sign and axis say little.", "The remaining notes are on the crystal's structure and ground state.", "The crystal's relaxation moved far from the starting structure.", "The ground state's Fermi level lies about 0.7 eV above a gap of about 0.4 eV, with 2 electrons between them for every 32 atoms."]}, "run_times": {"this_property": ["r²SCAN+rVV10 single point with electric field gradients, 2 runs (32 atoms): 33 s (90 k-points) and 44 s (160 k-points) on 16 vCPUs (AMD EPYC).", "r²SCAN+rVV10 single point (32 atoms, 140 k-points): 47 s on 16 vCPUs (AMD EPYC).", "Together these used 33 vCPU-minutes."]}}